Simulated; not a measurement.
{"property": "how strain changes a point defect's energies", "host": "diamond", "formula": "C", "defect": "an interstitial C paired with an interstitial C", "symbol": "C_i–C_i", "method": "Plane-wave PAW DFT, in a supercell of 256 sites with one k-point away from Γ, Gaussian smearing of 0.01 eV and no symmetry, at 0 K and without vibrations, dispersion or spin–orbit coupling. Each charge starts from its own lowest site, structure and spin, which a search of many sites, rebonded shapes and random moves had found in r²SCAN and HSE06, without strain and with an older build. Other low shapes or spins were tried again here, and any that came lower was taken. HSE06 relaxed the atoms to 0.005 eV/Å without strain, and to 0.01 at each strain of the series. DD-r²SCAN and r²SCAN each moved the atoms again, without strain. Each method has its own lattice and elastic constants, and its cutoff's middle is 390 eV in HSE06, 450 eV in DD-r²SCAN and 450 eV in r²SCAN. DD-r²SCAN is a dielectric-dependent global hybrid on r²SCAN, whose 17.3% of exact exchange is the inverse of r²SCAN's optical permittivity. G₀W₀ gives only the slope of the host's gap, on r²SCAN's orbitals and lattice and among 6×6×6 k-points. Each relaxed cell was searched for lower electronic states, with an open shell's net spin held. A strained one starts from the unstrained structure and magnetic order, so another form may come lower under strain. Dipoles come from the stress less the perfect supercell's, averaged over the defect's own symmetry. Charged formation energies have Kumagai and Oba's correction, with r²SCAN's static permittivity and its slope in the strain. Their dipoles take the band edge's own slope, in place of the program's estimated offset.", "known_error": "Against measurements, and as a share of their mean size, HSE06 missed the volumes of 12 dopants in Si, Ge, GaAs and diamond by 20% on average, the pressure shifts of 16 levels in Si, Ge, GaAs and InP by 19%, and the traceless dipoles of 6 defects in Si and diamond by 26%, with every clear sign right. Most of those levels' shifts are largely the band's own. No other host was checked, and so no oxide or nitride.", "definitions": "Strain and stress are positive in tension. The conventional cell's a lies along x and its b in the plane of x and y, and tensors are listed as xx, yy, zz, yz, xz and xy. The elastic dipole is minus the formation energy's slope in the strain, with the atoms' chemical potentials fixed. The relaxation volume is that energy's slope in the pressure, where 1 Å³ is 6.24 meV/GPa. It's the crystal's change of volume at a fixed number of sites. An atom's listed neighbours are only its nearest, and may leave out bonds that are over about a tenth longer. A charged defect's values depend on where its electrons go, and have the Fermi level tied to the valence band's top unless they name the conduction band. Where a strain splits either edge, dipoles and slopes take its mean, while the series takes the highest valence state and the lowest conduction one. Under biaxial strain the crystal is a film on the named plane with a free face, and under uniaxial stress a bar along the named direction with free sides, both by linear elasticity. Slopes are for the printed orientation under each equivalent plane or direction. The series takes at each sign the one that lowers the energy most, as if the defect could turn. Each charge is oriented and turned by itself, so the difference of two charges' printed slopes needn't be a level's.", "notes": [], "host_crystal": {"space_group": "Fd-3m", "a_b_c_Å": {"HSE06": [3.545, 3.545, 3.545], "DD-r²SCAN": [3.546, 3.546, 3.546], "r²SCAN": [3.56, 3.56, 3.56]}, "volume_per_atom_Å3": {"HSE06": 5.57, "DD-r²SCAN": 5.57, "r²SCAN": 5.64}, "bulk_modulus_GPa": {"HSE06": 471, "DD-r²SCAN": 471, "r²SCAN": 451}, "elastic_constants_in_HSE06_GPa": {"C11": 1138, "C12": 137, "C44": 609}, "band_gap_eV": {"HSE06": 5.33, "DD-r²SCAN": 5.62, "r²SCAN": 4.36}, "gap_under_pressure_meV_per_GPa": {"HSE06": 5.3, "DD-r²SCAN": 5.4, "r²SCAN": 5.1, "G₀W₀": 6.2}, "dipole_to_add_per_unit_charge_for_the_conduction_band_in_HSE06_eV": [2.5, 2.5, 2.5, 0.0, 0.0, 0.0]}, "states": [{"charge": 1, "net_spin_μB": 1, "structure_in_HSE06": {"point_group_within_0.04_Å": "m", "in_words": "One C has 1 C at 1.33 Å and 3 C at 1.48 to 1.54 Å, and lies 0.44 Å from a site of C, which in the perfect crystal has 4 neighbours at a mean 1.53 Å. One C lies between the sites, with 3 C at 1.33 to 1.35 Å. One C has 1 C at 1.33 Å and 3 C at 1.48 to 1.54 Å, and lies 0.44 Å from a site of C, which in the perfect crystal has 4 neighbours at a mean 1.53 Å. In all, the count of empty sites is 0, and that of guests and atoms off their own sites 4. The host's other largest moves are C by 0.43 Å, C by 0.43 Å, C by 0.40 Å and C by 0.39 Å. The largest moments, in μB, are 0.23 on C and 0.23 on C.", "nearest_atoms_Å": ["C -0.37 0.54 -1.21", "C 0.37 0.81 -0.14", "C -0.37 -1.21 0.54", "C 0.37 -0.14 0.81", "C 1.10 1.88 0.14", "C 1.10 0.14 1.88", "C -1.03 1.64 -1.94", "C -1.03 -1.94 1.64", "C -1.26 -0.29 -0.29", "C 0.76 -0.19 -1.96", "C 0.76 -1.96 -0.19", "C 1.99 0.97 0.97"]}, "Bader_charges_and_volumes_in_HSE06": "C -0.01 e and 5.1 Å³; C -0.05 e and 4.9 Å³; C -0.01 e and 5.1 Å³", "elastic_dipole_eV": {"HSE06": [64.0, 49.8, 49.8, 30.4, 34.9, 34.9], "DD-r²SCAN": [65.2, 50.3, 50.3, 31.2, 35.5, 35.5], "r²SCAN": [63.5, 49.7, 49.7, 31.0, 34.4, 34.4]}, "relaxation_volume_Å3": {"HSE06": 18.6, "DD-r²SCAN": 18.8, "r²SCAN": 19.3}, "relaxation_volume_with_the_Fermi_level_at_the_conduction_band_Å3": {"HSE06": 19.4, "DD-r²SCAN": 19.7, "r²SCAN": 20.1}, "slopes_of_the_formation_energy": {"meV_per_%_of_biaxial_strain": {"(0 0 1), (0 1 0)": {"HSE06": -1018, "DD-r²SCAN": -1044, "r²SCAN": -1025}, "(1 0 0)": {"HSE06": -842, "DD-r²SCAN": -862, "r²SCAN": -857}}, "meV_per_%_of_strain_under_uniaxial_stress": {"[1 1 0], [1 0 1]": {"HSE06": -857, "DD-r²SCAN": -876, "r²SCAN": -855}, "[1 -1 0], [1 0 -1]": {"HSE06": -151, "DD-r²SCAN": -158, "r²SCAN": -157}, "[0 1 1]": {"HSE06": -724, "DD-r²SCAN": -742, "r²SCAN": -737}, "[0 1 -1]": {"HSE06": -110, "DD-r²SCAN": -111, "r²SCAN": -109}}}}, {"charge": 0, "net_spin_μB": 0, "structure_in_HSE06": {"point_group_within_0.04_Å": "1", "in_words": "One C lies between the sites, with 3 C at 1.38 to 1.51 Å. One C has 4 C at 1.38 to 1.52 Å, and lies 0.66 Å from a site of C, which in the perfect crystal has 4 neighbours at a mean 1.53 Å. One C has 4 C at 1.34 to 1.56 Å, and lies 0.55 Å from a site of C, which in the perfect crystal has 4 neighbours at a mean 1.53 Å. A site of C, which in the perfect crystal has 4 neighbours at a mean 1.53 Å, is empty, with 4 C at 1.48 to 1.55 Å from its middle. In all, the count of empty sites is 1, and that of guests and atoms off their own sites 6. The host's other largest moves are C by 0.32 Å.", "nearest_atoms_Å": ["C 1.03 0.56 -0.22", "C 0.82 0.34 1.13", "C -0.21 1.06 -0.86", "C -0.88 -0.09 -0.99", "C -0.81 -0.96 -0.06", "C -0.25 -0.74 1.17", "C -1.66 -0.38 -2.08", "C 0.38 1.73 -2.01", "C 2.05 -0.24 1.75", "C 2.10 1.61 -0.38", "C 0.24 1.59 1.76", "C -1.40 1.71 -0.09", "C 1.31 -0.92 -1.06"]}, "Bader_charges_and_volumes_in_HSE06": "C +0.02 e and 5.0 Å³; C +0.04 e and 5.0 Å³; C -0.03 e and 5.0 Å³", "elastic_dipole_eV": {"HSE06": [42.8, 40.0, 83.6, 6.6, -1.3, 16.8], "DD-r²SCAN": [43.0, 40.4, 85.1, 7.1, -1.5, 16.9], "r²SCAN": [41.9, 40.1, 83.4, 7.2, -1.5, 16.4]}, "relaxation_volume_Å3": {"HSE06": 18.9, "DD-r²SCAN": 19.1, "r²SCAN": 19.6}, "slopes_of_the_formation_energy": {"meV_per_%_of_biaxial_strain": {"(0 0 1)": {"HSE06": -626, "DD-r²SCAN": -646, "r²SCAN": -640}, "(0 1 0)": {"HSE06": -1167, "DD-r²SCAN": -1192, "r²SCAN": -1167}, "(1 0 0)": {"HSE06": -1132, "DD-r²SCAN": -1160, "r²SCAN": -1145}}, "meV_per_%_of_strain_under_uniaxial_stress": {"[1 1 0]": {"HSE06": -480, "DD-r²SCAN": -491, "r²SCAN": -482}, "[1 -1 0]": {"HSE06": -140, "DD-r²SCAN": -149, "r²SCAN": -149}, "[1 0 -1]": {"HSE06": -590, "DD-r²SCAN": -605, "r²SCAN": -591}, "[0 1 1]": {"HSE06": -627, "DD-r²SCAN": -646, "r²SCAN": -638}, "[1 0 1]": {"HSE06": -565, "DD-r²SCAN": -575, "r²SCAN": -561}, "[0 1 -1]": {"HSE06": -494, "DD-r²SCAN": -503, "r²SCAN": -491}}}}, {"charge": -1, "net_spin_μB": 1, "structure_in_HSE06": {"point_group_within_0.04_Å": "1", "in_words": "One C lies between the sites, with 3 C at 1.36 to 1.43 Å. One C has 4 C at 1.36 to 1.52 Å, and lies 0.65 Å from a site of C, which in the perfect crystal has 4 neighbours at a mean 1.53 Å. One C has 4 C at 1.34 to 1.58 Å, and lies 0.60 Å from a site of C, which in the perfect crystal has 4 neighbours at a mean 1.53 Å. A site of C, which in the perfect crystal has 4 neighbours at a mean 1.53 Å, is empty, with 3 C at 1.51 to 1.52 Å and 1 C at 1.71 Å from its middle. In all, the count of empty sites is 1, and that of guests and atoms off their own sites 6. The largest moments, in μB, are 0.28 on C and 0.23 on C.", "nearest_atoms_Å": ["C 1.00 0.75 -0.14", "C 0.81 0.32 1.13", "C -0.20 1.05 -0.85", "C -0.85 -0.12 -1.01", "C -0.79 -1.01 -0.09", "C -0.25 -0.77 1.14", "C 2.09 1.63 -0.37", "C 0.37 1.69 -2.02", "C 2.03 -0.29 1.73", "C 0.20 1.55 1.78", "C -1.44 1.68 -0.10", "C 1.28 -1.18 -1.18"]}, "Bader_charges_and_volumes_in_HSE06": "C +0.00 e and 5.3 Å³; C +0.01 e and 4.9 Å³; C +0.01 e and 4.8 Å³", "elastic_dipole_eV": {"HSE06": [40.9, 55.1, 86.2, 12.8, -3.0, 12.7], "DD-r²SCAN": [41.0, 55.6, 87.7, 13.3, -3.4, 12.6], "r²SCAN": [40.1, 54.4, 85.5, 13.0, -3.4, 12.0]}, "relaxation_volume_Å3": {"HSE06": 20.7, "DD-r²SCAN": 20.9, "r²SCAN": 21.3}, "relaxation_volume_with_the_Fermi_level_at_the_conduction_band_Å3": {"HSE06": 19.8, "DD-r²SCAN": 20.0, "r²SCAN": 20.5}, "slopes_of_the_formation_energy": {"meV_per_%_of_biaxial_strain": {"(0 0 1)": {"HSE06": -752, "DD-r²SCAN": -771, "r²SCAN": -761}, "(0 1 0)": {"HSE06": -1137, "DD-r²SCAN": -1164, "r²SCAN": -1140}, "(1 0 0)": {"HSE06": -1314, "DD-r²SCAN": -1342, "r²SCAN": -1312}}, "meV_per_%_of_strain_under_uniaxial_stress": {"[1 1 0]": {"HSE06": -500, "DD-r²SCAN": -510, "r²SCAN": -497}, "[1 -1 0]": {"HSE06": -244, "DD-r²SCAN": -254, "r²SCAN": -254}, "[1 0 -1]": {"HSE06": -593, "DD-r²SCAN": -610, "r²SCAN": -597}, "[0 1 1]": {"HSE06": -779, "DD-r²SCAN": -799, "r²SCAN": -779}, "[1 0 1]": {"HSE06": -533, "DD-r²SCAN": -542, "r²SCAN": -527}, "[0 1 -1]": {"HSE06": -521, "DD-r²SCAN": -529, "r²SCAN": -516}}}}], "levels": [{"transition": "(+1/0)", "notes": ["In r²SCAN it lies outside the gap."], "above_the_valence_band_eV": {"HSE06": 0.16, "DD-r²SCAN": 0.35, "r²SCAN": -0.25}, "growth_of_its_distance_from_the_valence_band_meV_per_GPa": {"HSE06": 2, "DD-r²SCAN": 2, "r²SCAN": 2}, "growth_of_its_distance_from_the_conduction_band_meV_per_GPa": {"HSE06": 3, "DD-r²SCAN": 4, "r²SCAN": 3}}, {"transition": "(0/-1)", "above_the_valence_band_eV": {"HSE06": 4.87, "DD-r²SCAN": 4.88, "r²SCAN": 4.1}, "growth_of_its_distance_from_the_valence_band_meV_per_GPa": {"HSE06": 11, "DD-r²SCAN": 11, "r²SCAN": 11}, "growth_of_its_distance_from_the_conduction_band_meV_per_GPa": {"HSE06": -6, "DD-r²SCAN": -6, "r²SCAN": -6}}], "agreement_of_the_methods": "Each of the defect's volumes and slopes has 3 methods. Of the 31 that aren't close to zero, they agree on every sign, and their range is a median 3% of the largest size. They agree on the order of the charges' volumes.", "series_in_HSE06": {"hydrostatic_pressure": {"volume_change_%": [-1.5, 0.0, 1.5], "pressure_GPa": [7.27, 0.0, -6.85], "band_gap_eV": [5.365, 5.327, 5.29], "charge_+1": {"change_in_formation_energy_meV": [829, 0, -807], "the_same_at_the_conduction_band_meV": [867, 0, -844], "mean_distance_from_C_to_its_2_nearest_C_Å": [1.397, 1.403, 1.409], "mean_distance_from_C_to_its_3_nearest_C_Å": [1.33, 1.334, 1.339]}, "charge_0": {"change_in_formation_energy_meV": [843, 0, -820], "mean_distance_from_C_to_its_3_nearest_C_Å": [1.433, 1.44, 1.445], "mean_distance_from_C_to_its_4_nearest_C_Å": [1.474, 1.481, 1.487]}, "charge_-1": {"change_in_formation_energy_meV": [922, 0, -899], "mean_distance_from_C_to_its_3_nearest_C_Å": [1.416, 1.421, 1.427]}, "(+1/0)_above_the_valence_band_eV": [0.172, 0.158, 0.145], "(0/-1)_above_the_valence_band_eV": [4.952, 4.872, 4.793]}, "biaxial_strain_on_(0 0 1)_unless_another_is_named": {"strain_%": [-2.0, -1.0, 0.0, 1.0, 2.0], "stress_GPa": [-26.75, -12.89, 0.0, 11.97, 23.08], "volume_change_per_unit_strain": 1.76, "band_gap_eV": [5.068, 5.2, 5.327, 4.951, 4.59], "rise_of_the_valence_top_beyond_its_mean_slope_meV": [146, 69, 0, 130, 254], "what_spin–orbit_coupling_would_add_to_that_rise_meV": [0, 0, 0, -5, -5], "charge_+1": {"plane": ["(1 0 0)", "(1 0 0)", null, "(0 0 1)", "(0 0 1)"], "change_in_formation_energy_meV": [1833, 912, 0, -875, -1730], "the_same_at_the_conduction_band_meV": [1574, 785, 0, -1251, -2467], "mean_distance_from_C_to_its_2_nearest_C_Å": [1.384, 1.394, 1.403, 1.409, 1.415], "mean_distance_from_C_to_its_3_nearest_C_Å": [1.322, 1.328, 1.334, 1.339, 1.344]}, "charge_0": {"plane": ["(0 0 1)", "(0 0 1)", null, "(0 1 0)", "(0 1 0)"], "change_in_formation_energy_meV": [1301, 638, 0, -1148, -2260], "mean_distance_from_C_to_its_3_nearest_C_Å": [1.425, 1.433, 1.44, 1.446, 1.454], "mean_distance_from_C_to_its_4_nearest_C_Å": [1.465, 1.473, 1.481, 1.489, 1.497]}, "charge_-1": {"plane": ["(0 0 1)", "(0 0 1)", null, "(1 0 0)", "(1 0 0)"], "change_in_formation_energy_meV": [1398, 693, 0, -1428, -2818], "mean_distance_from_C_to_its_3_nearest_C_Å": [1.408, 1.415, 1.421, 1.428, 1.435]}, "(+1/0)_above_the_valence_band_eV": [-0.374, -0.115, 0.158, -0.115, -0.372], "notes": ["At -2%, -1%, +1% and +2%, (+1/0) lies in the valence band, so the charge +1 isn't stable in the gap there, though the supercell holds it."], "(0/-1)_above_the_valence_band_eV": [4.969, 4.927, 4.872, 4.593, 4.314]}, "uniaxial_stress_along_[1 1 0]_unless_another_is_named": {"strain_%": [-1.0, 0.0, 1.0], "stress_GPa": [-12.67, 0.0, 11.93], "volume_change_per_unit_strain": 0.87, "band_gap_eV": [5.246, 5.327, 5.129], "rise_of_the_valence_top_beyond_its_mean_slope_meV": [52, 0, 63], "what_spin–orbit_coupling_would_add_to_that_rise_meV": [-4, 0, -4], "charge_+1": {"direction": ["[0 1 -1]", null, "[1 1 0]"], "change_in_formation_energy_meV": [165, 0, -783], "the_same_at_the_conduction_band_meV": [84, 0, -981], "mean_distance_from_C_to_its_2_nearest_C_Å": [1.398, 1.403, 1.406], "mean_distance_from_C_to_its_3_nearest_C_Å": [1.332, 1.334, 1.338]}, "charge_0": {"direction": ["[1 -1 0]", null, "[0 1 1]"], "change_in_formation_energy_meV": [138, 0, -628], "mean_distance_from_C_to_its_3_nearest_C_Å": [1.438, 1.44, 1.441], "mean_distance_from_C_to_its_4_nearest_C_Å": [1.476, 1.481, 1.484]}, "charge_-1": {"direction": ["[1 -1 0]", null, "[0 1 1]"], "change_in_formation_energy_meV": [184, 0, -843], "mean_distance_from_C_to_its_3_nearest_C_Å": [1.418, 1.421, 1.424]}, "(+1/0)_above_the_valence_band_eV": [0.131, 0.158, 0.314], "(0/-1)_above_the_valence_band_eV": [4.918, 4.872, 4.657]}}, "run_times": ["r²SCAN relaxation and search for lower states of the perfect supercell, in the DFT code (256 atoms): 114 s on 8 vCPUs (AMD EPYC).", "r²SCAN relaxation, in the DFT code, 6 runs (258 atoms): 162 to 366 s each on 8 vCPUs (AMD EPYC, Intel Xeon).", "HSE06 relaxation and search for lower states of the perfect supercell, in the DFT code (256 atoms): 571 s on 8 vCPUs (AMD EPYC).", "HSE06 relaxation and search for lower states, in the DFT code, 3 runs (258 atoms): 22 to 33 s each on one H100.", "HSE06 relaxations and searches for lower states under strain of the perfect supercell, in the DFT code, 6 runs (256 atoms): 35 to 60 s each on one H200.", "HSE06 relaxations and searches for lower states under strain of the perfect supercell, in the DFT code, 2 runs (256 atoms): 37 to 60 s each on one H100.", "HSE06 relaxations and searches for lower states under strain, in the DFT code, 3 runs (258 atoms): 135 to 184 s each on one H100.", "DD-r²SCAN relaxation and search for lower states of the perfect supercell, in the DFT code (256 atoms): 37 s on one H200.", "DD-r²SCAN relaxation and search for lower states, in the DFT code, 3 runs (258 atoms): 32 to 49 s each on one H100.", "r²SCAN relaxation and search for lower states, in the DFT code, 3 runs (258 atoms): 170 to 965 s each on 8 vCPUs (AMD EPYC, Intel Xeon)."]}